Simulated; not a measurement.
{"material": "P6₃/mmc Ti₂AlC(0001) on P6₃/mmc GaSe(0001)", "family": "metals on semiconductors and insulators", "design": {"substrate": "GaSe P6_3/mmc", "film": "Ti2AlC", "fit": 1}, "method": "One abrupt interface between two stoichiometric slabs in vacuum, at 0 K, with the film strained to the substrate. Indices are on the axes of each space group's standard setting. Each crystal was relaxed beforehand in r²SCAN+rVV10 in VASP. The learned potential PET-MAD ranked its faces and endings, and with D3 chose the arrangement, and but for magnetic metals and some other magnets set the film's thinning and inner displacements and each slab's far face, which DFT holds as they are. r²SCAN+rVV10 in our DFT code (PAW, 480 eV, dipole correction) relaxed up to 6 Å on each side of the interface, and the same atoms of each slab alone, for up to three pairs of endings. The values are those of the pair with the highest work of separation less the cost of its two cuts, which is the potential's less what the bare slabs gain in DFT. Band edges are those of the unstrained bulk crystals in HSE06, plus any spin–orbit shift from r²SCAN in VASP, lined up by the atoms' potentials in each slab's middle, and followed to the interface along any field there.", "check_against_measurements": {"summary": "The barriers were compared with published measurements on 249 pairs, whatever face was measured and with a pair's two barriers related by its measured gap, and were 0.45 eV off for electrons and 0.53 for holes (root mean square), with the largest misses on wide gaps. Their differences between two substrates under one metal beat predicting none, though for electrons only narrowly without the gaps of over 5 eV, but those between two metals on one substrate didn't: they were 0.44 eV off against 0.38, though 70% of those measured at 0.2 eV or more had the right sign. The works were compared with those of 62 pairs, mostly from liquid drops on ceramics or glass and then raised by 28% (the median by which the solid metals' calculated surface energies exceed their liquids' measured surface tensions), and were 0.76 J/m² too high on average, most of all on nitrides, SiC and diamond, and their differences were worse than predicting none (1.04 against 0.54 J/m²). The dipole is unchecked. Where two metals' barriers were calculated to differ by 0.65 eV or more, the measured difference was typically a third of that, so a ranking of metals is the calculation's, and may not hold in real contacts. The 25 electron barriers that were calculated at 0.6 eV or less, with 1.5 eV or more for holes, were 0.5 eV too low on average. About a fifth of the library was added after this comparison: most of its magnets, ordered alloys and semimetals, every crystal of over 24 atoms, and those with Pr, Nd or a noble gas. Eleven electron barriers with those metals, seven of them Cr's, were then 0.77 eV off, or 0.43 without Cr on BN, which was 2.2 eV too low. Three more were stopped unfinished.", "properties": {"electron barrier": {"bar": "missed, with an error in a change of substrate of 0.63 eV, against a bar of 0.40 and 1.31 for predicting no change", "least_change_taken_as_resolved": "0.65 eV"}, "hole barrier": {"bar": "missed, with an error in a change of substrate of 0.80 eV, against a bar of 0.40 and 1.71 for predicting no change", "least_change_taken_as_resolved": "0.8 eV"}}, "failed": {"a barrier's change between two metals on one substrate": "an error of 0.44 eV, against a bar of 0.40 and 0.38 for predicting no change", "work of separation": "an error in a change of 1.04 J/m², against a bar of 0.45 and 0.54 for predicting no change"}}, "known_limit": "Against measurements of liquid metals on crystals with a gap, this method's works of separation did worse than predicting no change. They are those of ideal, clean faces, and can be many times the measured ones, above all on diamond, SiC and nitrides.", "warnings": ["Nothing tests how far the two crystals would react in time, or whether this interface could be grown. Other faces, endings or oxygen contents can give very different values."], "caution": "Some of these results are doubtful; see the notes after them.", "substrate": {"formula": "GaSe", "space_group": "P6_3/mmc", "lattice_lengths_A": [3.757, 3.757, 16.024], "face": "(0001)", "cells_in_the_ending": 1, "outer_planes_before_relaxing": "Se, Ga at 1.2 Å", "on_the_relaxed_bare_face": "each element's outermost atom lies at a depth of 0.0 Å for Se and 1.2 Å for Ga", "hse06_gap_eV": 1.79, "r2scan_rvv10_gap_without_spin_orbit_coupling_eV": 1.41, "spin_orbit_coupling_included": true, "bare_ionisation_energy_eV": 5.44, "bare_electron_affinity_eV": 3.64}, "film": {"formula": "Ti2AlC", "space_group": "P6_3/mmc", "lattice_lengths_A": [3.052, 3.052, 13.682], "face": "(0001)", "cells_in_the_ending": 1, "outer_planes_before_relaxing": "Ti, C at 1.1 Å, Ti at 2.3 Å", "on_the_relaxed_bare_face": "each element's outermost atom lies at a depth of 0.0 Å for Ti, 1.1 Å for C and 4.5 Å for Al", "note": "The lattice lengths are the unstrained crystal's, and the bare levels the strained film's.", "bare_work_function_eV": 4.75}, "fit": "13 cells of Ti₂AlC(0001) on 9 of GaSe(0001), with [2-750] along [11-20], in 110.0 Å² and 212 atoms; the film is strained by +2.4% and +2.4% in the plane and −1.1% along its normal", "values": {"electron_barrier_eV": 1.32, "hole_barrier_eV": 0.48, "work_of_separation_J_per_m2": 2.27, "shortest_distance_across_A": 2.4, "interface_dipole_eV": -0.21}, "standard_errors": {}, "definitions": {"electron_barrier_eV": "The substrate's conduction edge less the Fermi level.", "hole_barrier_eV": "The Fermi level less the substrate's valence edge.", "work_of_separation_J_per_m2": "The energy to part the interface into two relaxed slabs, with the film still strained.", "shortest_distance_across_A": "The shortest distance between an atom of the substrate and one of the film.", "interface_dipole_eV": "How far joining raises the film's levels against the substrate's, from where a common vacuum level puts them."}, "search": ["the learned potential PET-MAD, with D3's dispersion, relaxed 32 placings of 2 pairs of endings, and has a work of separation of 2.36 J/m² for this one", "GaSe ends, before relaxing and in one cell of its face, in Se, Ga at 1.2 Å", "Ti₂AlC ends, before relaxing and in one cell of its face, in Ti, C at 1.1 Å, Ti at 2.3 Å"], "other_endings": [], "bonding": "shortest distance across 2.40 Å (Ti–Se, the film's atom first); contacts within 1.17 times their covalent radii and 0.7 Å of both atoms' shortest: Ti–Se 22.7 per nm² at 2.40–3.12 Å", "structure": {"cell_A": [[11.272, 0.0, 0.0], [-5.636, 9.762, 0.0], [0.0, 0.0, 48.0]], "symbols": "Se Ga Ga Se Se Ga Ga Se Se Ga Ga Se Se Ga Ga Se Se Ga Ga Se Se Ga Ga Se Se Ga Ga Se Se Ga Ga Se Se Ga Ga Se Se Ga Ga Se Se Ga Ga Se Se Ga Ga Se Se Ga Ga Se Se Ga Ga Se Se Ga Ga Se Se Ga Ga Se Se Ga Ga Se Se Ga Ga Se Se Ga Ga Se Se Ga Ga Se Se Ga Ga Se Se Ga Ga Se Se Ga Ga Se Se Ga Ga Se Se Ga Ga Se Se Ga Ga Se Se Ga Ga Se Al Ti C Ti Al Ti C Ti Al Ti C Ti Al Ti C Ti Al Ti C Ti Al Ti C Ti Al Ti C Ti Al Ti C Ti Al Ti C Ti Al Ti C Ti Al Ti C Ti Al Ti C Ti Al Ti C Ti Al Ti C Ti Al Ti C Ti Al Ti C Ti Al Ti C Ti Al Ti C Ti Al Ti C Ti Al Ti C Ti Al Ti C Ti Al Ti C Ti Al Ti C Ti Al Ti C Ti Al Ti C Ti Al Ti C Ti", "substrate_atoms": 108, "positions_from_the_learned_potential_A": [[-0.0, 2.17, 6.75], [1.88, 1.09, 7.91], [1.88, 1.08, 10.35], [0.0, 2.17, 11.51], [1.88, 1.08, 14.77], [0.0, 2.17, 15.93], [0.0, 2.17, 18.36], [1.88, 1.08, 19.52], [0.0, 2.17, 22.78], [1.88, 1.1, 23.93], [1.29, 0.02, 26.04], [-0.67, 2.83, 28.05], [-1.88, 5.43, 6.75], [-0.0, 4.34, 7.91], [0.0, 4.34, 10.35], [-1.88, 5.42, 11.51], [0.0, 4.34, 14.77], [-1.88, 5.42, 15.93], [-1.88, 5.42, 18.36], [0.0, 4.34, 19.52], [-1.88, 5.42, 22.78], [0.02, 4.32, 24.01], [-0.75, 4.77, 26.33], [-1.86, 7.62, 28.32], [-3.76, 8.68, 6.75], [-1.88, 7.6, 7.91], [-1.88, 7.59, 10.35], [-3.76, 8.68, 11.51], [-1.88, 7.59, 14.77], [-3.76, 8.68, 15.93], [-3.76, 8.68, 18.36], [-1.88, 7.59, 19.52], [-3.76, 8.68, 22.78], [-1.86, 7.55, 23.89], [-2.21, 8.44, 26.09], [1.57, 0.4, 28.4], [3.76, 2.17, 6.75], [5.63, 1.09, 7.91], [5.64, 1.08, 10.35], [3.76, 2.17, 11.51], [5.64, 1.08, 14.77], [3.76, 2.17, 15.93], [3.76, 2.17, 18.36], [5.64, 1.08, 19.52], [3.76, 2.17, 22.78], [5.66, 1.11, 23.99], [4.71, 0.83, 26.26], [3.98, 2.78, 28.02], [1.88, 5.43, 6.75], [3.76, 4.34, 7.91], [3.76, 4.34, 10.35], [1.88, 5.42, 11.51], [3.76, 4.34, 14.77], [1.88, 5.42, 15.93], [1.88, 5.42, 18.36], [3.76, 4.34, 19.52], [1.88, 5.42, 22.78], [3.76, 4.38, 23.94], [3.64, 4.79, 26.54], [1.52, 5.68, 27.8], [-0.0, 8.68, 6.75], [1.88, 7.6, 7.91], [1.88, 7.59, 10.35], [0.0, 8.68, 11.51], [1.88, 7.59, 14.77], [0.0, 8.68, 15.93], [0.0, 8.68, 18.36], [1.88, 7.59, 19.52], [0.0, 8.68, 22.78], [1.87, 7.61, 23.98], [1.8, 8.09, 26.57], [6.29, 0.26, 28.12], [7.51, 2.17, 6.75], [9.39, 1.09, 7.91], [9.39, 1.08, 10.35], [7.52, 2.17, 11.51], [9.39, 1.08, 14.77], [7.52, 2.17, 15.93], [7.52, 2.17, 18.36], [9.39, 1.08, 19.52], [7.52, 2.17, 22.78], [9.37, 1.12, 23.96], [10.28, 0.93, 26.27], [7.36, 3.71, 28.18], [5.64, 5.43, 6.75], [7.51, 4.34, 7.91], [7.52, 4.34, 10.35], [5.64, 5.42, 11.51], [7.52, 4.34, 14.77], [5.64, 5.42, 15.93], [5.64, 5.42, 18.36], [7.52, 4.34, 19.52], [5.64, 5.42, 22.78], [7.51, 4.32, 24.0], [8.06, 5.14, 26.22], [5.17, 6.21, 28.08], [3.76, 8.68, 6.75], [5.63, 7.6, 7.91], [5.64, 7.59, 10.35], [3.76, 8.68, 11.51], [5.64, 7.59, 14.77], [3.76, 8.68, 15.93], [3.76, 8.68, 18.36], [5.64, 7.59, 19.52], [3.76, 8.68, 22.78], [5.61, 7.58, 23.94], [6.66, 7.2, 26.09], [3.72, 9.14, 28.02], [1.99, 5.2, 41.25], [1.55, 6.95, 39.05], [3.29, 6.45, 37.91], [1.99, 5.2, 36.78], [1.55, 6.95, 34.56], [2.02, 5.19, 32.31], [3.29, 6.46, 31.14], [1.54, 6.93, 30.11], [-0.17, 7.45, 41.25], [-0.61, 9.2, 39.05], [1.12, 8.7, 37.91], [-0.18, 7.45, 36.78], [-0.61, 9.2, 34.56], [-0.15, 7.44, 32.37], [1.12, 8.69, 31.2], [-0.63, 9.15, 30.12], [-1.04, 4.44, 41.25], [-1.48, 6.2, 39.05], [0.25, 5.7, 37.91], [-1.05, 4.44, 36.78], [-1.48, 6.2, 34.56], [-1.04, 4.43, 32.35], [0.28, 5.69, 31.22], [-1.48, 6.19, 30.23], [-2.34, 9.7, 41.25], [2.85, 1.69, 39.05], [4.59, 1.19, 37.91], [-2.35, 9.7, 36.78], [2.85, 1.69, 34.56], [-2.34, 9.71, 32.36], [4.59, 1.18, 31.17], [2.86, 1.71, 30.1], [-3.21, 6.7, 41.25], [-3.65, 8.45, 39.05], [-1.91, 7.95, 37.91], [-3.22, 6.7, 36.78], [-3.65, 8.45, 34.56], [-3.25, 6.67, 32.36], [-1.91, 7.92, 31.34], [-3.58, 8.45, 30.14], [7.2, 3.69, 41.25], [6.76, 5.45, 39.05], [-2.78, 4.95, 37.91], [7.19, 3.69, 36.78], [6.76, 5.45, 34.56], [7.16, 3.68, 32.3], [-2.8, 4.93, 31.21], [6.74, 5.41, 30.03], [1.13, 2.19, 41.25], [0.69, 3.94, 39.05], [2.42, 3.44, 37.91], [1.12, 2.19, 36.78], [0.69, 3.95, 34.56], [1.13, 2.21, 32.33], [2.41, 3.46, 31.14], [0.66, 3.97, 30.06], [5.9, 8.95, 41.25], [-0.18, 0.94, 39.05], [1.55, 0.44, 37.91], [5.89, 8.95, 36.78], [-0.18, 0.94, 34.56], [5.88, 8.95, 32.33], [1.55, 0.45, 31.28], [-0.2, 0.98, 30.07], [5.03, 5.95, 41.25], [4.59, 7.7, 39.05], [6.32, 7.2, 37.91], [5.02, 5.95, 36.78], [4.59, 7.7, 34.56], [5.01, 5.94, 32.29], [6.32, 7.21, 31.17], [4.59, 7.72, 30.06], [4.16, 2.94, 41.25], [3.72, 4.7, 39.05], [5.46, 4.19, 37.91], [4.15, 2.94, 36.78], [3.72, 4.7, 34.56], [4.16, 2.96, 32.28], [5.44, 4.19, 31.12], [3.73, 4.71, 29.99], [9.36, 1.44, 41.25], [8.92, 3.19, 39.05], [-0.61, 2.69, 37.91], [9.36, 1.44, 36.78], [8.92, 3.2, 34.56], [9.34, 1.45, 32.32], [-0.6, 2.7, 31.24], [8.94, 3.21, 30.06], [2.86, 8.2, 41.25], [8.06, 0.19, 39.05], [4.15, 9.45, 37.91], [2.85, 8.2, 36.78], [8.06, 0.19, 34.56], [2.86, 8.2, 32.32], [4.15, 9.47, 31.22], [8.03, 0.18, 30.07], [6.33, 0.69, 41.25], [5.89, 2.44, 39.05], [7.62, 1.94, 37.91], [6.32, 0.69, 36.78], [5.89, 2.44, 34.56], [6.32, 0.7, 32.31], [7.62, 1.95, 31.15], [5.88, 2.43, 29.96]], "relaxed_positions_A": [[-0.0, 2.17, 6.75], [1.88, 1.09, 7.91], [1.88, 1.08, 10.35], [0.0, 2.17, 11.51], [1.88, 1.08, 14.77], [0.0, 2.17, 15.93], [0.0, 2.17, 18.36], [1.88, 1.08, 19.52], [0.0, 2.17, 22.78], [1.89, 1.09, 23.94], [1.26, 0.09, 26.07], [-0.72, 2.87, 28.13], [-1.88, 5.43, 6.75], [-0.0, 4.34, 7.91], [0.0, 4.34, 10.35], [-1.88, 5.42, 11.51], [0.0, 4.34, 14.77], [-1.88, 5.42, 15.93], [-1.88, 5.42, 18.36], [0.0, 4.34, 19.52], [-1.88, 5.42, 22.78], [0.02, 4.32, 23.98], [-0.75, 4.72, 26.31], [-1.92, 7.66, 28.37], [-3.76, 8.68, 6.75], [-1.88, 7.6, 7.91], [-1.88, 7.59, 10.35], [-3.76, 8.68, 11.51], [-1.88, 7.59, 14.77], [-3.76, 8.68, 15.93], [-3.76, 8.68, 18.36], [-1.88, 7.59, 19.52], [-3.76, 8.68, 22.78], [-1.88, 7.54, 23.88], [-2.2, 8.51, 26.07], [1.55, 0.45, 28.44], [3.76, 2.17, 6.75], [5.63, 1.09, 7.91], [5.64, 1.08, 10.35], [3.76, 2.17, 11.51], [5.64, 1.08, 14.77], [3.76, 2.17, 15.93], [3.76, 2.17, 18.36], [5.64, 1.08, 19.52], [3.76, 2.17, 22.78], [5.67, 1.11, 23.97], [5.5, 0.05, 26.12], [3.81, 3.01, 28.19], [1.88, 5.43, 6.75], [3.76, 4.34, 7.91], [3.76, 4.34, 10.35], [1.88, 5.42, 11.51], [3.76, 4.34, 14.77], [1.88, 5.42, 15.93], [1.88, 5.42, 18.36], [3.76, 4.34, 19.52], [1.88, 5.42, 22.78], [3.76, 4.39, 23.95], [3.51, 4.9, 26.56], [1.34, 5.83, 27.7], [-0.0, 8.68, 6.75], [1.88, 7.6, 7.91], [1.88, 7.59, 10.35], [0.0, 8.68, 11.51], [1.88, 7.59, 14.77], [0.0, 8.68, 15.93], [0.0, 8.68, 18.36], [1.88, 7.59, 19.52], [0.0, 8.68, 22.78], [1.93, 7.56, 23.95], [1.62, 8.06, 26.34], [6.1, 0.66, 28.38], [7.51, 2.17, 6.75], [9.39, 1.09, 7.91], [9.39, 1.08, 10.35], [7.52, 2.17, 11.51], [9.39, 1.08, 14.77], [7.52, 2.17, 15.93], [7.52, 2.17, 18.36], [9.39, 1.08, 19.52], [7.52, 2.17, 22.78], [9.35, 1.12, 23.98], [10.18, 0.84, 26.31], [7.33, 3.85, 28.26], [5.64, 5.43, 6.75], [7.51, 4.34, 7.91], [7.52, 4.34, 10.35], [5.64, 5.42, 11.51], [7.52, 4.34, 14.77], [5.64, 5.42, 15.93], [5.64, 5.42, 18.36], [7.52, 4.34, 19.52], [5.64, 5.42, 22.78], [7.52, 4.31, 24.01], [8.07, 5.18, 26.24], [5.12, 6.28, 28.14], [3.76, 8.68, 6.75], [5.63, 7.6, 7.91], [5.64, 7.59, 10.35], [3.76, 8.68, 11.51], [5.64, 7.59, 14.77], [3.76, 8.68, 15.93], [3.76, 8.68, 18.36], [5.64, 7.59, 19.52], [3.76, 8.68, 22.78], [5.61, 7.59, 23.94], [6.66, 7.23, 26.12], [3.45, 9.09, 27.98], [1.93, 5.27, 41.32], [1.49, 7.02, 39.12], [3.22, 6.52, 37.97], [1.92, 5.27, 36.84], [1.49, 7.02, 34.62], [1.96, 5.28, 32.35], [3.22, 6.55, 31.16], [1.48, 7.01, 30.13], [-0.24, 7.52, 41.32], [-0.68, 9.27, 39.12], [1.05, 8.77, 37.97], [-0.25, 7.52, 36.84], [-0.68, 9.27, 34.62], [-0.21, 7.52, 32.42], [1.05, 8.78, 31.23], [-0.72, 9.25, 30.2], [-1.11, 4.52, 41.32], [-1.55, 6.27, 39.12], [0.19, 5.77, 37.97], [-1.11, 4.52, 36.84], [-1.55, 6.27, 34.62], [-1.09, 4.5, 32.4], [0.22, 5.76, 31.23], [-1.55, 6.26, 30.28], [-2.41, 9.77, 41.32], [2.79, 1.76, 39.12], [4.52, 1.26, 37.97], [-2.42, 9.77, 36.84], [2.79, 1.76, 34.62], [-2.41, 9.78, 32.43], [4.52, 1.27, 31.25], [2.79, 1.77, 30.18], [-3.28, 6.77, 41.32], [-3.72, 8.52, 39.12], [-1.98, 8.02, 37.97], [-3.28, 6.77, 36.84], [-3.72, 8.52, 34.62], [-3.33, 6.74, 32.41], [-1.98, 7.99, 31.39], [-3.64, 8.53, 30.21], [7.13, 3.77, 41.32], [6.69, 5.52, 39.12], [-2.85, 5.02, 37.97], [7.12, 3.77, 36.84], [6.69, 5.52, 34.62], [7.1, 3.76, 32.37], [-2.86, 5.0, 31.27], [6.67, 5.49, 30.1], [1.06, 2.26, 41.32], [0.62, 4.02, 39.12], [2.35, 3.52, 37.97], [1.05, 2.26, 36.84], [0.62, 4.02, 34.62], [1.07, 2.28, 32.4], [2.36, 3.54, 31.22], [0.61, 4.01, 30.13], [5.83, 9.02, 41.32], [-0.25, 1.01, 39.12], [1.49, 0.51, 37.97], [5.82, 9.02, 36.84], [-0.25, 1.01, 34.62], [5.8, 9.02, 32.37], [1.48, 0.52, 31.34], [-0.23, 1.05, 30.13], [4.96, 6.02, 41.32], [4.52, 7.77, 39.12], [6.26, 7.27, 37.97], [4.96, 6.02, 36.84], [4.52, 7.77, 34.62], [4.94, 6.04, 32.35], [6.25, 7.29, 31.2], [4.51, 7.79, 30.08], [4.1, 3.01, 41.32], [3.65, 4.77, 39.12], [5.39, 4.27, 37.97], [4.09, 3.01, 36.84], [3.66, 4.77, 34.62], [4.1, 3.04, 32.37], [5.38, 4.28, 31.2], [3.69, 4.77, 30.08], [9.3, 1.51, 41.32], [8.86, 3.26, 39.12], [-0.68, 2.76, 37.97], [9.29, 1.51, 36.84], [8.86, 3.27, 34.62], [9.29, 1.52, 32.35], [-0.65, 2.78, 31.28], [8.86, 3.29, 30.13], [2.79, 8.27, 41.32], [7.99, 0.26, 39.12], [4.09, 9.52, 37.97], [2.79, 8.27, 36.84], [7.99, 0.26, 34.62], [2.8, 8.29, 32.35], [4.1, 9.55, 31.22], [7.94, 0.26, 30.1], [6.26, 0.76, 41.32], [5.82, 2.51, 39.12], [7.56, 2.01, 37.97], [6.26, 0.76, 36.84], [5.82, 2.52, 34.62], [6.26, 0.78, 32.37], [7.55, 2.03, 31.21], [5.8, 2.52, 30.06]], "largest_force_eV_per_A": 0.039}, "notes_on_the_results": {"warnings": ["The joined cell has rearranged, moving an atom of Se in GaSe by 2.4 Å, and another search could end elsewhere.", "The crystals have begun to react or mix, and the values include that. These atoms have lost at least half of their shortest bonds to their own crystal, and are bonded to the other: 5 Se of GaSe (from Ga to Ti)."]}, "run_times": ["structure search with the learned potential PET-MAD and D3 (212 atoms): 442 s on 16 vCPUs (AMD EPYC).", "r²SCAN+rVV10 potentials and edges of a bulk crystal in our DFT code (8 atoms): 7 s on 16 vCPUs (Intel Xeon).", "HSE06 band edges of a bulk crystal in our DFT code (8 atoms): 7 s on 16 vCPUs (AMD EPYC).", "r²SCAN+rVV10 relaxation of a slab in our DFT code, 3 runs (104 to 212 atoms): 125 to 1,721 s each on 16 vCPUs (Intel Xeon).", "r²SCAN+rVV10 single point of a slab in our DFT code (212 atoms): 585 s on 60 vCPUs (Intel Xeon).", "r²SCAN+rVV10 single point of a slab in our DFT code, 2 runs (104 to 108 atoms): 61 to 115 s each on 16 vCPUs (AMD EPYC, Intel Xeon)."]}